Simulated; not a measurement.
{"formula": "Fr4Ag6S5", "space_group": "P31m", "property": "Bader charges", "method": {"name": "r²SCAN+rVV10, with Bader's analysis of the density", "program": "our DFT code", "known_error": "In our tests on over 100 crystals, our DFT code's and VASP's mean charges of an element differed by 0.01 e in the median, and by about 0.3 e at most, in perchlorates, where our DFT code's match a calculation with all the electrons."}, "notes": ["Sites are numbered by element in the order of the structure's list, and are given only where an element's atoms differ by 0.05 e or more.", "A Bader charge is not an oxidation state: in a salt it's usually smaller, and in an alloy it also counts how the atoms share the space.", "Our own script averages the atoms' charges, and gives any maximum of the density on a bond between two like atoms of a non-metal or metalloid to those atoms.", "The values leave out spin–orbit coupling.", "The remaining notes are on the crystal's structure and ground state.", "Nearly all the compounds of Fr from which the hull is built are copies of like elements' compounds, so a missing competing phase is likelier than usual.", "r²SCAN+rVV10 puts Cu's and Ag's filled d levels too high, so such a compound's gap is typically 0.6 to 1.1 eV too narrow, and can close."], "structure": {"cell": {"a": 10.019, "c": 5.821}, "sites": [["Fr", "1a", 0, 0, 0], ["Fr", "3c", 0.3807, 0, 0.3756], ["Ag", "6d", 0.1693, 0.6986, 0.8432], ["S", "2b", "1/3", "2/3", 0.1016], ["S", "3c", 0.7291, 0, 0.5966]], "relaxed_in": "r²SCAN+rVV10", "starting_structure": "a guess, made by putting other elements into another crystal's structure, with its cell estimated from like compounds, by learned potentials and a fit to DFT's volumes"}, "values": {"mean_charges_e": {"Fr": 0.81, "Ag": 0.19, "S": -0.87}, "charges_of_unlike_sites_e": {"S1": -0.79, "S2": -0.93}, "mean_basin_volumes_Å3": {"Fr": 43.8, "Ag": 28.2, "S": 32.3}}, "ground_state": {"method": "r²SCAN+rVV10", "program": "our DFT code", "energy_above_hull_meV_per_atom": 15, "magnetic_order": "none"}, "run_times": {"this_property": ["Our DFT code, r²SCAN+rVV10 single point with Bader charges (15 atoms, 112 k-points): 50 s on 16 vCPUs (Intel Xeon)."]}}